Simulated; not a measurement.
{"formula": "TiV2S4", "space_group": "C2/m", "property": "magnetic ground state among collinear orders", "method": {"name": "r²SCAN", "program": "dft", "known_error": "On metals of V to Ni other than oxides and halides in our tests, it told rightly whether a magnet has a net moment or is an antiferromagnet in 82 of 96, made strong magnets' net moments 14% too large on average, and gave moments to 13 of 22 that have no magnetic order. Its competing phases and elements may have used any of our builds. Put on one zero, their energies agreed within 0.13 meV per atom in nine of ten, but about one magnetic run in fifty ended in another state."}, "notes": ["The moments are spins alone, and a site's is that within a sphere whose radius is about 0.4 of its atom's shortest bond.", "Plain r²SCAN's moments in the antiferromagnetic metals that we tested were about right where the measured ones are large, but 1 to 2 μB too high where those are about 2 μB or less. Plain r²SCAN also gives moments, small or large, to many metals that have no magnetic order.", "Without a U, r²SCAN can turn an insulating sulfide or selenide with moments into a metal, as r²SCAN did GaV₄S₈ in our tests, though most such metals had no gap in HSE06 either."], "caution": "Some of these results are doubtful; see the notes after them.", "values": {"magnetic_order": "antiferromagnetic", "kind_of_order_is_decided_in_this_method": true, "net_moment_μB_per_formula_unit": 0.0, "site_moments_μB": {"V": [1.92, -1.92]}, "list_of_orders": [{"order": "the ground state's order (spins opposed in all of the V–V pairs at 3.26 Å, all at 3.73 Å and all at 5.49 Å)", "energy_meV_per_magnetic_atom": -170}, {"order": "spins opposed in all of the V–V pairs at 3.26 Å, all at 3.73 Å and none at 5.49 Å", "energy_meV_per_magnetic_atom": -151}, {"order": "spins opposed in all of the V–V pairs at 3.26 Å, none at 3.73 Å and all at 5.49 Å", "energy_meV_per_magnetic_atom": -128}, {"order": "spins opposed in half of the V–V pairs at 3.26 Å, half at 3.73 Å and all at 5.49 Å", "energy_meV_per_magnetic_atom": -119}, {"order": "parallel spins on V with Ti opposed", "energy_meV_per_magnetic_atom": 0}]}, "structure": {"cell": {"a": 12.833, "b": 3.506, "c": 6.031, "beta": 118.18}, "sites": [["Ti", "2a", 0, 0, 0], ["V", "4i", 0.2577, 0, 0.2804], ["S", "4i", 0.1204, 0, 0.4514], ["S", "4i", 0.3702, 0, 0.0314]], "relaxed_in": "r²SCAN", "starting_structure": "a guess, made by putting other elements into another crystal's structure, and relaxing or resizing it with learned potentials"}, "ground_state": {"method": "r²SCAN", "program": "dft", "energy_above_hull_meV_per_atom": 33}, "notes_on_the_results": {"notes": ["By their coarse meshes of k-points, the list's energies can be several meV off.", "Spins are opposed in all of the V–V pairs at 3.26 Å and in none at 3.51 Å. The spins form alternating (001) layers, 2.3 to 3.0 Å apart.", "This is the lowest state found from 27 collinear starts. The list's distances and energies, per V, are from rougher runs with fewer k-points, on one structure close to the final one. With the two compared states relaxed and with the full k-points, this state lies 152 meV per V below the state whose large V spins are parallel. The list leaves out further states, from −102 up."]}}